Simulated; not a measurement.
{"series": "Adsorption of AlMe3 on amorphous HfO₂", "what_changes": "how the surface is ended", "about": "These values are gathered from the members' own records, and the series may have further members that aren't given here. A pair of members is compared in the methods that have both. The methods disagree on it if two put it in opposite orders, each by more than any stated margin, and it's otherwise too close to tell if one is within that margin. Signs are counted likewise. A percentage is null where the mean size is within the margin. Agreement between methods doesn't show that they're right.", "quantities": [{"quantity": "adsorption energy, in eV", "methods_and_checks": ["Plane-wave PAW DFT, with one adsorbate in a periodic slab's cell. A learned potential proposed the poses, r²SCAN+rVV10 relaxed the best, and the other functionals took its lowest structure, which they relaxed again on metals and left as it was elsewhere, so another form may be lower in them. Each value is for the lowest structure found in which the adsorbate stays whole, counted from the clean slab and the free adsorbate, and is negative for binding. A member that reacted in every start, or in effect in its lowest structure, is missing. Reactions weren't searched for and no barrier was calculated, so a member with no remark on a lower product may be only metastable too. Members can also differ in their cell, as each one's coverage shows, and unlike surfaces in their slab's thickness and in how fully they're ended."], "members": [{"member": "bare amorphous HfO₂", "note": "0.8 per nm²; C bonded to the surface's Hf at 2.43 Å, reaching below the outermost atoms; counted from the monomer, though its vapour can be largely dimers; its class is unchecked against measurements", "r²SCAN+rVV10": -2.53, "rev-vdW-DF2": -2.03, "RPBE-D3": -1.89, "HSE06-D3": -2.58, "ωB97M-V": -2.6}, {"member": "amorphous HfO₂ with 6.7 F per nm²", "note": "0.8 per nm²; Al bonded to the surface's O at 1.89 Å, reaching below the outermost atoms; counted from a metastable form of the clean slab; counted from the monomer, though its vapour can be largely dimers; its class is unchecked against measurements", "r²SCAN+rVV10": -1.74, "rev-vdW-DF2": -1.38, "RPBE-D3": -1.36, "HSE06-D3": -1.84, "ωB97M-V": -1.76}, {"member": "amorphous HfO₂ with 6.7 OH per nm²", "note": "0.8 per nm²; Al bonded to the surface's O at 1.81 Å, with 1 Hf–O bond of the slab opened; counted from the monomer, though its vapour can be largely dimers; its class is unchecked against measurements", "r²SCAN+rVV10": -1.72, "rev-vdW-DF2": -1.45, "RPBE-D3": -1.35, "HSE06-D3": -1.69, "ωB97M-V": -1.65}], "agreement": {"margin": 0.05, "all methods": {"on_each_member's_sign": {"agree": 3, "disagree": 0}, "on_each_pair's_order": {"agree": 2, "disagree": 1}}, "rev-vdW-DF2 against r²SCAN+rVV10": {"on_each_member's_sign": {"agree": 3, "disagree": 0}, "on_each_pair's_order": {"agree": 2, "disagree": 0, "too_close_to_tell": 1}, "mean_difference": 0.377, "mean_absolute_difference_as_percent_of_the_mean_size": 18.9, "mean_absolute_difference_in_changes_between_members_as_percent_of_their_mean_size": 28.4}, "RPBE-D3 against r²SCAN+rVV10": {"on_each_member's_sign": {"agree": 3, "disagree": 0}, "on_each_pair's_order": {"agree": 2, "disagree": 0, "too_close_to_tell": 1}, "mean_difference": 0.463, "mean_absolute_difference_as_percent_of_the_mean_size": 23.2, "mean_absolute_difference_in_changes_between_members_as_percent_of_their_mean_size": 33.3}, "HSE06-D3 against r²SCAN+rVV10": {"on_each_member's_sign": {"agree": 3, "disagree": 0}, "on_each_pair's_order": {"agree": 2, "disagree": 0, "too_close_to_tell": 1}, "mean_difference": -0.04, "mean_absolute_difference_as_percent_of_the_mean_size": 3.0, "mean_absolute_difference_in_changes_between_members_as_percent_of_their_mean_size": 16.0}, "ωB97M-V against r²SCAN+rVV10": {"on_each_member's_sign": {"agree": 3, "disagree": 0}, "on_each_pair's_order": {"agree": 2, "disagree": 0, "too_close_to_tell": 1}, "mean_difference": -0.00667, "mean_absolute_difference_as_percent_of_the_mean_size": 2.7, "mean_absolute_difference_in_changes_between_members_as_percent_of_their_mean_size": 17.3}}}]}